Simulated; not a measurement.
{"series": "The 180° wall on (100), with the tetragonal pattern reversed and the polar layers in register, moving so that the threefold oxygens pass through the cations' plane, into the next tetrahedron along c, with Mg in place of a cation, with a charge of −2, at (0, 0, 0) of the non-polar parent's cell, in a supercell of 192 sites", "what_changes": "the crystal", "about": "These values are gathered from the members' own records, and the series may have further members that aren't given here. A pair of members is compared in the methods that have both. The methods disagree on it if two put it in opposite orders, each by more than any stated margin, and it's otherwise too close to tell if one is within that margin. Signs are counted likewise. A percentage is null where the mean size is within the margin. Agreement between methods doesn't show that they're right.", "quantities": [{"quantity": "the defect's binding energy to the wall, in eV", "methods_and_checks": ["Plane-wave PAW DFT at 0 K in the DFT code. The structures are r²SCAN+rVV10's, and the other methods are single points on those, scaled to their own lattices. No measured binding energy was found. In cells of 1.5 to 2.25 times the area, those of 54 cases in wurtzites changed on average by 7% of their mean size (one more took another form), three in PbTiO₃ by 27% and nine in HfO₂ by 23%."], "members": [{"member": "HfO₂", "r²SCAN+rVV10": 0.288, "r²SCAN": 0.293, "PBEsol": 0.29, "LDA": 0.319, "HSE06": 0.315}, {"member": "Hf₀.₅Zr₀.₅O₂ (ordered, in planes that alternate along c)", "note": "From 1 of its places all or part of the flat wall leant or moved, as it relaxed or in the search for lower forms.", "r²SCAN+rVV10": 0.254, "r²SCAN": 0.257, "PBEsol": 0.259, "LDA": 0.293, "HSE06": 0.279}], "agreement": {"margin": 0.02, "all methods": {"on_each_member's_sign": {"agree": 2, "disagree": 0}, "on_each_pair's_order": {"agree": 1, "disagree": 0}}, "r²SCAN against r²SCAN+rVV10": {"on_each_member's_sign": {"agree": 2, "disagree": 0}, "on_each_pair's_order": {"agree": 1, "disagree": 0}, "mean_difference": 0.004, "mean_absolute_difference_as_percent_of_the_mean_size": 1.5, "mean_absolute_difference_in_changes_between_members_as_percent_of_their_mean_size": 5.9}, "PBEsol against r²SCAN+rVV10": {"on_each_member's_sign": {"agree": 2, "disagree": 0}, "on_each_pair's_order": {"agree": 1, "disagree": 0}, "mean_difference": 0.0035, "mean_absolute_difference_as_percent_of_the_mean_size": 1.3, "mean_absolute_difference_in_changes_between_members_as_percent_of_their_mean_size": 8.8}, "LDA against r²SCAN+rVV10": {"on_each_member's_sign": {"agree": 2, "disagree": 0}, "on_each_pair's_order": {"agree": 1, "disagree": 0}, "mean_difference": 0.035, "mean_absolute_difference_as_percent_of_the_mean_size": 12.9, "mean_absolute_difference_in_changes_between_members_as_percent_of_their_mean_size": 23.5}, "HSE06 against r²SCAN+rVV10": {"on_each_member's_sign": {"agree": 2, "disagree": 0}, "on_each_pair's_order": {"agree": 1, "disagree": 0}, "mean_difference": 0.026, "mean_absolute_difference_as_percent_of_the_mean_size": 9.6, "mean_absolute_difference_in_changes_between_members_as_percent_of_their_mean_size": 5.9}}}, {"quantity": "the highest climb to pass the defect, in the harder direction, less the clean wall's barrier, in eV", "methods_and_checks": ["Plane-wave PAW DFT at 0 K in the DFT code. The structures are r²SCAN+rVV10's, and the other methods are single points on those, scaled to their own lattices. These barriers are for a periodic cell, and none has been checked against a measurement. In AlN eight defects' effects on one changed by 100% of their mean size, on average, in a cell of twice the area."], "members": [{"member": "HfO₂", "r²SCAN+rVV10": 0.394, "r²SCAN": 0.413, "PBEsol": 0.396, "LDA": 0.41, "HSE06": 0.437}, {"member": "Hf₀.₅Zr₀.₅O₂ (ordered, in planes that alternate along c)", "note": "From 1 of its places all or part of the flat wall leant or moved, as it relaxed or in the search for lower forms.", "r²SCAN+rVV10": 0.362, "r²SCAN": 0.374, "PBEsol": 0.364, "LDA": 0.387, "HSE06": 0.4}], "agreement": {"margin": 0.02, "all methods": {"on_each_member's_sign": {"agree": 2, "disagree": 0}, "on_each_pair's_order": {"agree": 1, "disagree": 0}}, "r²SCAN against r²SCAN+rVV10": {"on_each_member's_sign": {"agree": 2, "disagree": 0}, "on_each_pair's_order": {"agree": 1, "disagree": 0}, "mean_difference": 0.0155, "mean_absolute_difference_as_percent_of_the_mean_size": 4.1, "mean_absolute_difference_in_changes_between_members_as_percent_of_their_mean_size": 21.9}, "PBEsol against r²SCAN+rVV10": {"on_each_member's_sign": {"agree": 2, "disagree": 0}, "on_each_pair's_order": {"agree": 1, "disagree": 0}, "mean_difference": 0.002, "mean_absolute_difference_as_percent_of_the_mean_size": 0.5, "mean_absolute_difference_in_changes_between_members_as_percent_of_their_mean_size": 0.0}, "LDA against r²SCAN+rVV10": {"on_each_member's_sign": {"agree": 2, "disagree": 0}, "on_each_pair's_order": {"agree": 1, "disagree": 0}, "mean_difference": 0.0205, "mean_absolute_difference_as_percent_of_the_mean_size": 5.4, "mean_absolute_difference_in_changes_between_members_as_percent_of_their_mean_size": 28.1}, "HSE06 against r²SCAN+rVV10": {"on_each_member's_sign": {"agree": 2, "disagree": 0}, "on_each_pair's_order": {"agree": 1, "disagree": 0}, "mean_difference": 0.0405, "mean_absolute_difference_as_percent_of_the_mean_size": 10.7, "mean_absolute_difference_in_changes_between_members_as_percent_of_their_mean_size": 15.6}}}]}